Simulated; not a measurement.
{"formula": "Zr2TaZn", "space_group": "P4/mmm", "property": "Bader charges", "method": {"name": "r²SCAN, with Bader's analysis of the density", "program": "our DFT code", "known_error": "In our tests on over 100 crystals, our DFT code's and VASP's mean charges of an element differed by 0.01 e in the median, and by about 0.3 e at most, in perchlorates, where our DFT code's match a calculation with all the electrons."}, "notes": ["A Bader charge is not an oxidation state: in a salt it's usually smaller, and in an alloy it also counts how the atoms share the space.", "Our own script averages the atoms' charges, and gives any maximum of the density on a bond between two like atoms of a non-metal or metalloid to those atoms.", "Electrons between the atoms, as in an electride, count as an atom's unless the density has a maximum there.", "The values leave out spin–orbit coupling."], "structure": {"cell": {"a": 3.424, "c": 6.643}, "sites": [["Zr", "2g", 0, 0, 0.2527], ["Ta", "1c", 0.5, 0.5, 0], ["Zn", "1d", 0.5, 0.5, 0.5]], "relaxed_in": "r²SCAN", "starting_structure": "a guess, made by putting other elements into a known structure and scaling its cell"}, "values": {"mean_charges_e": {"Zr": 0.96, "Ta": -0.9, "Zn": -1.03}, "mean_basin_volumes_Å3": {"Zr": 16.7, "Ta": 24.0, "Zn": 20.4}}, "ground_state": {"method": "r²SCAN", "program": "our DFT code", "energy_above_hull_meV_per_atom": 103, "magnetic_order": "none"}, "run_times": {"this_property": ["Our DFT code, r²SCAN single point with Bader charges (4 atoms, 2,700 k-points): 19 s on 4 vCPUs (AMD EPYC)."]}}